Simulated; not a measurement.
{"material": "4H SiC(0001)A on R-3 MgPSe₃(0001)", "family": "junctions of semiconductors and insulators", "design": {"substrate": "MgPSe3", "film": "SiC 4H", "fit": 1}, "method": "One abrupt interface between two stoichiometric slabs in vacuum, at 0 K, with the film strained to the substrate. Indices are on the axes of each space group's standard setting. Each crystal was relaxed beforehand in r²SCAN+rVV10 in VASP. The learned potential PET-MAD ranked its faces and endings, and with D3 chose the arrangement, and but for magnetic metals and some other magnets set the film's thinning and inner displacements and each slab's far face, which DFT holds as they are. r²SCAN+rVV10 in our DFT code (PAW, 480 eV, dipole correction) relaxed up to 6 Å on each side of the interface, and the same atoms of each slab alone, for up to three pairs of endings. The values are those of the pair whose joined cell has the lowest energy in that DFT, once their unlike far faces are allowed for. The joined cells have the same atoms, and what one far face costs more than another is taken from single points of the same method, on slabs as wide as one repeat of the ending, which have those far faces, as the potential relaxed them, under the same top. Band edges are those of the unstrained bulk crystals in HSE06, plus any spin–orbit shift, lined up by the atoms' potentials in each slab's middle, and followed to the interface along any field there. The spin–orbit shifts of MgPSe₃ are from r²SCAN in VASP.", "check_against_measurements": {"summary": "The valence offsets were compared with published measurements on 103 pairs, whatever face was measured, and the conduction offsets on 40, many of them derived from measured gaps. They were 0.91 and 0.93 eV off (root mean square). Half of the valence offsets were within 0.38 eV, but 19 missed by over 1 eV, and the worst by 3.9 eV. Sorted afterwards, those with a face that is said to be made neutral by a partly filled plane, or with a warning of a field, did no better than predicting no change, and those with a gap of over 6 eV were about 1.2 eV off. The work and the dipole are unchecked. About a fifth of the library was added after this comparison: most of its magnets, ordered alloys and semimetals, every crystal of over 24 atoms, and those with Pr, Nd or a noble gas.", "properties": {"valence offset": {"bar": "missed, with a mean error in a change of 0.92 eV, against a bar of 0.35 and 1.76 for predicting no change", "least_change_taken_as_resolved": "0.95 eV"}, "conduction offset": {"bar": "missed, with a mean error in a change of 0.70 eV, against a bar of 0.35 and 1.42 for predicting no change", "least_change_taken_as_resolved": "0.95 eV"}}}, "known_limit": "Our DFT code often warns that a k-mesh, which is shifted off Γ, lacks the crystal's symmetry. For 107 bulk crystals with that warning, the HSE06 gaps were within 0.1 eV of VASP's. Its effect on the slabs is untested.", "warnings": ["Nothing tests how far the two crystals would react in time, or whether this interface could be grown. Other faces, endings or oxygen contents can give very different values."], "caution": "Some of these results are doubtful; see the notes after them.", "substrate": {"formula": "MgPSe3", "space_group": "R-3", "lattice_lengths_A": [6.392, 6.392, 20.19], "face": "(0001)", "cells_in_the_ending": 1, "outer_planes_before_relaxing": "Se₃, P at 0.6 Å, Mg₂ at 1.7 Å, P at 2.8 Å", "on_the_relaxed_bare_face": "each element's outermost atom lies at a depth of 0.0 Å for Se, 0.6 Å for P and 1.7 Å for Mg", "hse06_gap_eV": 3.0, "r2scan_rvv10_gap_without_spin_orbit_coupling_eV": 2.45, "spin_orbit_coupling_included": true, "bare_ionisation_energy_eV": 6.61, "bare_electron_affinity_eV": 3.61}, "film": {"formula": "SiC", "space_group": "P6_3mc (4H)", "lattice_lengths_A": [3.074, 3.074, 10.063], "face": "(0001)A", "cells_in_the_ending": 4, "outer_planes_before_relaxing": "C, Si₄ at 1.9 Å, C₄ at 2.5 Å", "on_the_relaxed_bare_face": "each element's outermost atom lies at a depth of 0.0 Å for C and 1.0 Å for Si", "note": "The lattice lengths are the unstrained crystal's, and the bare levels the strained film's.", "hse06_gap_eV": 3.14, "r2scan_rvv10_gap_without_spin_orbit_coupling_eV": 2.57, "spin_orbit_coupling_included": false, "bare_ionisation_energy_eV": 7.52, "bare_electron_affinity_eV": 4.38}, "fit": "4 cells of SiC(0001)A on 1 of MgPSe₃(0001), with [2-1-10] along [1-210], in 35.4 Å² and 110 atoms; the film is strained by +4.0% and +4.0% in the plane and −0.8% along its normal", "values": {"valence_offset_eV": -1.54, "conduction_offset_eV": -1.4, "work_of_separation_J_per_m2": 1.85, "shortest_distance_across_A": 1.85, "interface_dipole_eV": -0.63, "alignment": "staggered (type II), with the lower conduction edge in SiC and the higher valence edge in MgPSe₃"}, "standard_errors": {"valence_offset_eV": 0.07, "conduction_offset_eV": 0.07, "interface_dipole_eV": 0.07}, "definitions": {"valence_offset_eV": "The film's valence edge less the substrate's.", "conduction_offset_eV": "The film's conduction edge less the substrate's.", "work_of_separation_J_per_m2": "The energy to part the interface into two relaxed slabs, with the film still strained.", "shortest_distance_across_A": "The shortest distance between an atom of the substrate and one of the film.", "interface_dipole_eV": "How far joining raises the film's levels against the substrate's, from where a common vacuum level puts them.", "standard_errors": "Rough allowances for tied endings, a field in a slab, charge in r²SCAN's bands or a semimetal's gap on the k-mesh. They aren't statistical, and leave out the method's own error."}, "search": ["the learned potential PET-MAD, with D3's dispersion, relaxed 48 placings of 3 pairs of endings, and has a work of separation of 1.94 J/m² for this one", "MgPSe₃ ends, before relaxing and in one cell of its face, in Se₃, P at 0.6 Å, Mg₂ at 1.7 Å, P at 2.8 Å", "SiC(0001)A is made neutral by a partly filled outer plane, and ends, before relaxing and in 4 cells of its face, in C, Si₄ at 1.9 Å, C₄ at 2.5 Å"], "other_endings": ["in the same DFT with SiC ending in another arrangement of the same planes, which ranks 0.11 J/m² behind: valence offset −1.51 eV, conduction offset −1.37 eV, dipole −0.39 eV and work of separation 1.81 J/m², with a bare ionisation energy of 7.73 eV for SiC and C–P nearest across (its joined cell's furthest atom, of Se, moved 1.40 Å; less sure, for a field in a slab, next to no gap in the joined cell, states deep in a bare slab's gap, a rearranged joined cell, a rearranged bare slab and the start of a reaction or of mixing)", "in the same DFT with SiC ending in Si₃, C₄ at 0.6 Å, Si₄ at 2.5 Å, which ranks 0.85 J/m² behind: valence offset +0.06 eV, conduction offset +0.20 eV, dipole −0.90 eV and work of separation 1.40 J/m², with a bare ionisation energy of 5.66 eV for SiC and Si–P nearest across (its joined cell's furthest atom, of C, moved 0.79 Å; less sure, for next to no gap in the joined cell and states deep in a bare slab's gap)"], "bonding": "shortest distance across 1.85 Å (C–P, the film's atom first); contacts within 1.17 times their covalent radii and 0.7 Å of both atoms' shortest: C–P 2.8 per nm² at 1.85 Å, C–Se 5.7 per nm² at 1.97–2.05 Å, Si–Se 5.7 per nm² at 2.28–2.31 Å, Si–P 2.8 per nm² at 2.36 Å", "structure": {"cell_A": [[6.392, 0.0, 0.0], [-3.196, 5.535, 0.0], [0.0, 0.0, 56.0]], "symbols": "Se Se Se P Mg Mg P Se Se Se Se Se Se P Mg Mg P Se Se Se Se Se Se P Mg Mg P Se Se Se C C C Si Si Si Si C C C C Si Si Si Si C C C C Si Si Si Si C C C C Si Si Si Si C C C C Si Si Si Si C C C C Si Si Si Si C C C C Si Si Si Si C C C C Si Si Si Si C C C C Si Si Si Si C C C C Si Si Si Si C", "substrate_atoms": 30, "positions_from_the_learned_potential_A": [[4.24, 3.67, 6.68], [4.25, 0.02, 6.68], [1.08, 1.84, 6.68], [3.19, 1.84, 7.28], [-0.0, 3.69, 8.39], [6.39, 0.0, 8.4], [3.2, 1.85, 9.5], [2.15, 0.02, 10.1], [2.13, 3.67, 10.1], [5.3, 1.86, 10.1], [1.04, 1.84, 13.39], [-2.12, 3.72, 13.39], [1.09, 5.51, 13.39], [0.0, 0.0, 13.99], [3.2, 1.85, 15.07], [0.0, 3.69, 15.12], [3.2, 5.54, 16.21], [2.16, 3.7, 16.81], [5.32, 1.82, 16.81], [2.11, 0.02, 16.81], [0.97, 5.13, 20.17], [0.58, 1.62, 20.54], [-2.15, 3.74, 19.91], [-0.32, 3.61, 21.25], [2.93, 5.01, 21.86], [3.08, 1.74, 20.95], [-0.87, 2.46, 24.23], [4.76, 0.25, 24.17], [-1.63, 4.97, 24.26], [2.48, 2.71, 23.28], [0.02, 4.66, 49.32], [1.65, 1.84, 49.31], [4.78, 1.84, 49.32], [1.35, 3.55, 48.84], [-1.31, 3.54, 48.84], [0.02, 1.24, 48.84], [3.21, 0.94, 48.91], [1.64, 3.72, 46.96], [-1.6, 3.72, 46.96], [0.02, 0.9, 46.96], [3.22, 0.93, 46.95], [4.81, 0.02, 46.37], [1.63, 0.02, 46.37], [0.02, 2.78, 46.36], [3.22, 2.77, 46.37], [4.82, 0.01, 44.47], [1.62, 0.01, 44.47], [0.02, 2.78, 44.47], [3.22, 2.78, 44.47], [1.62, 3.7, 43.88], [-1.58, 3.7, 43.88], [0.02, 0.93, 43.88], [3.22, 0.93, 43.88], [1.62, 3.7, 41.98], [-1.58, 3.7, 41.98], [0.02, 0.93, 41.98], [3.22, 0.93, 41.98], [3.22, 4.62, 41.38], [0.02, 4.62, 41.38], [1.62, 1.86, 41.38], [4.81, 1.86, 41.38], [3.22, 4.62, 39.48], [0.02, 4.62, 39.48], [1.62, 1.86, 39.48], [4.81, 1.86, 39.48], [1.62, 3.7, 38.89], [-1.58, 3.7, 38.89], [0.02, 0.93, 38.89], [3.22, 0.93, 38.89], [1.62, 3.7, 36.99], [-1.58, 3.7, 36.99], [0.02, 0.93, 36.99], [3.22, 0.93, 36.99], [4.81, 0.01, 36.39], [1.62, 0.01, 36.39], [0.02, 2.78, 36.39], [3.22, 2.78, 36.39], [4.82, 0.01, 34.49], [1.62, 0.01, 34.49], [0.02, 2.78, 34.49], [3.22, 2.78, 34.49], [1.62, 3.7, 33.9], [-1.58, 3.7, 33.9], [0.02, 0.93, 33.9], [3.22, 0.93, 33.9], [1.62, 3.7, 32.01], [-1.58, 3.7, 32.01], [0.02, 0.93, 32.01], [3.22, 0.93, 32.01], [3.22, 4.62, 31.4], [0.02, 4.62, 31.4], [1.62, 1.86, 31.4], [4.81, 1.86, 31.4], [3.2, 4.62, 29.5], [0.03, 4.64, 29.49], [1.62, 1.86, 29.48], [4.81, 1.85, 29.5], [1.61, 3.7, 28.88], [-1.57, 3.7, 28.96], [0.02, 0.93, 28.93], [3.22, 0.95, 28.9], [1.6, 3.68, 26.91], [-1.56, 3.72, 27.11], [0.02, 0.9, 27.03], [3.22, 0.98, 26.96], [4.81, 0.0, 26.42], [-1.57, 5.53, 26.5], [-0.06, 2.73, 26.41], [3.28, 2.86, 26.39], [3.85, 3.17, 24.59]], "relaxed_positions_A": [[4.24, 3.67, 6.68], [4.25, 0.02, 6.68], [1.08, 1.84, 6.68], [3.19, 1.84, 7.28], [-0.0, 3.69, 8.39], [6.39, 0.0, 8.4], [3.2, 1.85, 9.5], [2.15, 0.02, 10.1], [2.13, 3.67, 10.1], [5.3, 1.86, 10.1], [1.04, 1.84, 13.39], [-2.12, 3.72, 13.39], [1.09, 5.51, 13.39], [0.0, 0.0, 13.99], [3.2, 1.85, 15.07], [0.0, 3.69, 15.12], [3.2, 5.54, 16.21], [2.16, 3.7, 16.81], [5.32, 1.82, 16.81], [2.11, 0.02, 16.81], [0.92, 5.09, 20.16], [0.56, 1.58, 20.52], [-2.2, 3.66, 19.85], [-0.39, 3.56, 21.21], [2.92, 4.96, 21.79], [3.06, 1.69, 20.99], [-0.86, 2.45, 24.24], [4.78, 0.26, 24.16], [-1.62, 4.99, 24.28], [2.46, 2.72, 23.3], [0.02, 4.68, 49.36], [1.65, 1.86, 49.36], [4.79, 1.86, 49.36], [1.35, 3.57, 48.89], [-1.3, 3.56, 48.88], [0.02, 1.25, 48.89], [3.22, 0.95, 48.95], [1.65, 3.73, 47.01], [-1.6, 3.73, 47.01], [0.03, 0.92, 47.01], [3.22, 0.95, 46.99], [4.81, 0.03, 46.42], [1.64, 0.03, 46.42], [0.03, 2.8, 46.4], [3.22, 2.78, 46.42], [4.82, 0.03, 44.51], [1.63, 0.03, 44.51], [0.03, 2.8, 44.51], [3.22, 2.8, 44.51], [1.63, 3.72, 43.92], [-1.57, 3.72, 43.92], [0.03, 0.95, 43.92], [3.22, 0.95, 43.92], [1.62, 3.72, 42.03], [-1.57, 3.72, 42.03], [0.02, 0.95, 42.03], [3.22, 0.95, 42.03], [3.22, 4.64, 41.42], [0.02, 4.64, 41.42], [1.62, 1.87, 41.42], [4.82, 1.87, 41.42], [3.22, 4.64, 39.52], [0.03, 4.64, 39.52], [1.62, 1.87, 39.52], [4.82, 1.87, 39.52], [1.62, 3.72, 38.93], [-1.57, 3.72, 38.93], [0.03, 0.95, 38.93], [3.22, 0.95, 38.93], [1.62, 3.72, 37.04], [-1.57, 3.72, 37.04], [0.03, 0.95, 37.04], [3.22, 0.95, 37.04], [4.82, 0.03, 36.43], [1.62, 0.03, 36.43], [0.03, 2.8, 36.43], [3.22, 2.8, 36.43], [4.82, 0.03, 34.53], [1.63, 0.03, 34.53], [0.03, 2.8, 34.53], [3.22, 2.8, 34.53], [1.63, 3.72, 33.94], [-1.57, 3.72, 33.94], [0.03, 0.95, 33.94], [3.22, 0.95, 33.94], [1.62, 3.72, 32.05], [-1.57, 3.72, 32.05], [0.02, 0.95, 32.05], [3.22, 0.95, 32.05], [3.22, 4.64, 31.44], [0.02, 4.64, 31.44], [1.62, 1.87, 31.44], [4.82, 1.87, 31.44], [3.21, 4.63, 29.54], [0.04, 4.65, 29.54], [1.62, 1.87, 29.53], [4.82, 1.87, 29.55], [1.62, 3.71, 28.9], [-1.57, 3.72, 28.99], [0.02, 0.94, 28.95], [3.23, 0.97, 28.92], [1.61, 3.7, 26.95], [-1.56, 3.73, 27.15], [0.02, 0.92, 27.06], [3.23, 0.99, 26.99], [4.82, 0.02, 26.43], [-1.57, 5.55, 26.52], [-0.05, 2.75, 26.44], [3.29, 2.87, 26.4], [3.86, 3.18, 24.6]], "largest_force_eV_per_A": 0.015}, "notes_on_the_results": {"warnings": ["The slab of SiC carries a field, by which its levels are put 0.47 eV lower at the interface than in its middle. The values are less sure for that.", "Alone, the slab of SiC has states deep in its gap, as a face that isn't fully reconstructed does. Its bare levels, the dipole and the work may therefore be far from a real surface's, and so may the line-up where the crystals hardly bond.", "The joined cell has next to no gap in r²SCAN, so the offsets depend on how the states there are filled.", "The joined cell has rearranged, moving an atom of P in MgPSe₃ by 2.0 Å, and another search could end elsewhere.", "The crystals have begun to react or mix, and the values include that. These atoms have lost at least half of their shortest bonds to their own crystal, and are bonded to the other: 1 P of MgPSe₃ (from Se to C) and 1 Se of MgPSe₃ (from P to C).", "Alone, the slab of SiC has rearranged, moving an atom of C by 2.0 Å. Its bare levels are that slab's, and the work is measured against it.", "The comparison with measurements ranked the pairs of endings by their works of separation less the learned potential's costs of cutting their faces, and wasn't repeated with this ranking."]}, "run_times": ["structure search with the learned potential PET-MAD and D3 (110 atoms): 487 s on 16 vCPUs (AMD EPYC).", "r²SCAN+rVV10 potentials and edges of a bulk crystal in our DFT code, 2 runs (8 to 10 atoms): 7 to 9 s each on 16 vCPUs (AMD EPYC).", "HSE06 band edges of a bulk crystal in our DFT code, 2 runs (8 to 10 atoms): 6 to 19 s each on 16 vCPUs (AMD EPYC, Intel Xeon).", "r²SCAN+rVV10 relaxation of a slab in our DFT code, 7 runs (30 to 110 atoms): 47 to 764 s each on 16 vCPUs (AMD EPYC, Intel Xeon).", "r²SCAN+rVV10 single point of a slab in our DFT code, 7 runs (30 to 110 atoms): 22 to 243 s each on 16 vCPUs (Intel Xeon).", "r²SCAN+rVV10 single points of two or three slabs that differ in their far faces, for the ranking, in our DFT code, 2 runs (80 to 112 atoms): 118 to 185 s each on 16 vCPUs (Intel Xeon).", "HSE06 band edges of MgPSe₃, at listed points and over the zone, in our DFT code (10 atoms): 19 s on 16 vCPUs (AMD EPYC).", "HSE06 band edges of SiC, at listed points and over the zone, in our DFT code (8 atoms): 7 s on 16 vCPUs (AMD EPYC)."]}